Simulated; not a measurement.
{"formula": "K3Al2Sb3", "space_group": "Cmcm", "property": "effective masses", "method": {"name": "r²SCAN+rVV10 without spin–orbit coupling or phonons, as the bare bands' conductivity masses, averaged over each edge's carriers at 300 K", "program": "The DFT code and BoltzTraP2 26.3.1", "known_error": "In our tests against HSE06 with spin–orbit coupling, r²SCAN's mean masses were 8% off for the electrons of 12 semiconductors and 13% off for the holes of nine, which were mostly too light."}, "notes": ["A carrier's mass is the harmonic mean over directions.", "The distance to the next band is the least at one k-point, among the states within 0.1 eV of the edge.", "Coordinates of k are in the reciprocal axes of the conventional cell.", "The remaining notes are on the crystal's structure and ground state.", "Without spin–orbit coupling, a narrow gap in r²SCAN+rVV10 of a compound of Sb, Te, Hg or Tl can be too wide as well as too narrow."], "values": {"electron_mass_mₑ": 0.57, "electron_masses_by_direction_mₑ": {"along c": 0.33, "along a": 0.53, "along b": 2.7}, "electron_density_of_states_mass_mₑ": 0.72, "effective_density_of_conduction_states_at_300_K_per_cm3": 1.5e+19, "conduction_bottom_at": "zone-boundary point k = (1, 0, 0)", "distance_to_the_next_conduction_band_eV": 0.93, "hole_mass_mₑ": 0.64, "hole_masses_by_direction_mₑ": {"along c": 0.29, "along b": 1.1, "along a": 2.9}, "hole_density_of_states_mass_mₑ": 0.83, "effective_density_of_valence_states_at_300_K_per_cm3": 1.9e+19, "valence_top_at": "zone-boundary point k = (1, 0, 0)", "distance_to_the_next_valence_band_eV": 0.3}, "structure": {"cell": {"a": 20.839, "b": 7.763, "c": 6.705}, "sites": [["K", "4c", 0, 0.1378, 0.25], ["K", "8g", 0.1794, 0.8252, 0.25], ["Al", "8e", 0.4179, 0, 0], ["Sb", "4c", 0, 0.6894, 0.25], ["Sb", "8g", 0.1507, 0.3092, 0.25]], "relaxed_in": "r²SCAN+rVV10", "starting_structure": "a guess, made by putting other elements into another crystal's structure, and relaxing or resizing it with learned potentials"}, "ground_state": {"method": "r²SCAN+rVV10", "program": "dft", "energy_above_hull_meV_per_atom": 0, "magnetic_order": "none"}, "notes_on_the_results": {"notes": ["The remaining notes are on the crystal's structure and ground state.", "The crystal's relaxation began in space group P2_1/m with 16 atoms in the primitive cell, and ended within 0.03 Å of the higher symmetry of space group Cmcm."]}, "run_times": {"this_property": ["r²SCAN+rVV10 single point with band energies, 6 runs (16 atoms, 48 k-points): from 10 s (bands at 33 k-points) to 26 s (bands at 320 k-points) on 16 vCPUs, summing to 1.9 min.", "BoltzTraP2, band interpolation and Boltzmann transport (16 atoms, 4 bands, 712 irreducible k-points): 18 s on 4 vCPUs (AMD EPYC).", "Together these used 32 vCPU-minutes."]}}